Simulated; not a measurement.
{"series": "Thermal ALD from Rh(EtCp)(chd) and N2H4", "what_changes": "the film or its face", "about": "These values are gathered from the members' own records, and the series may have further members that aren't given here. A pair of members is compared in the methods that have both. The methods disagree on it if two put it in opposite orders, each by more than any stated margin, and it's otherwise too close to tell if one is within that margin. Signs are counted likewise. A percentage is null where the mean size is within the margin. Agreement between methods doesn't show that they're right.", "quantities": [{"quantity": "the lowest temperature at which the film grows, limited or not, in K", "methods_and_checks": ["Our own mean-field simulations of thermal ALD on one face of the film, every 25 °C from 50 to 650 °C, with rate constants from plane-wave DFT: rev-vdW-DF2's structures and vibrations, and each functional's single points. Doses are 10 Pa of the precursor for 2 s and 100 Pa of each co-reactant for 10 s. optB88-vdW is close kin to rev-vdW-DF2, and RPBE has no dispersion, which can give a molecule a false barrier to landing. The model has only the film's own surface and buries free carbon only where a quantity says so, so it can miss the decomposition that ends a real window. It assumes that by-products never return, so that an uphill cycle can run, that a dose of Si or B limits itself, and that just one layer of a compound film can react in a cycle, and mixes freely. It also assumes that H and a co-reactant's own species don't crowd the precursor's, though in DFT's layers they do. Many windows rest on that, so a note gives rev-vdW-DF2's value with shared crowding where it differs. Each cycle has its own list of steps, whose choice can change a carbon-bearing precursor's growth hundreds of times, and decide whether there is any. A full layer can jam, since a step's products need their whole size in it, which can give a false lack of growth. Growth can be very sensitive to those sizes: making one residue 7% smaller cut one cycle's a hundredfold, and giving fragments that differ only in H their own sizes, in place of one, moved some onsets by over 200 K, in several functionals alike. Growth counts as the film's where it's near its composition, the precursor doesn't go on depositing with its residues, and no one foreign solid stays favoured, with over one atom a nm² of its foreign elements on the face, through all the doses (in unlimited growth, the precursor's) of the last cycle, or of most of the last ones where they swing. One usually is after some dose, so a real film may be impure. Growth doesn't count as self-limited where a longer dose of the precursor, or of a co-reactant with Al or Zn, was found to raise the deposit steeply, to several layers. All four functionals put every checked deposition from a halide, a carbonyl or RuO4 too far uphill, by about half of its enthalpy's mean size, so a lack of growth, or etching, may be false even where they agree. This model missed our pass mark against published processes (70% of each outcome right, and temperatures within 50 K, better than guessing their median and 75% in order). So did an earlier version, whose cases guided its changes. It ran at its own doses, on flat faces, and is fitted to no case, but wasn't built blind to any. Growth counted, self-limited or not, at any temperature that the paper tried, unless one foreign solid stayed favoured. The figures are rev-vdW-DF2's. Its new cases are too few for a pass. Of 6 processes that grew the metal, it grew it in 3, but all of those are just old cases with one more dose. In 6 that grew an oxide or a nitride, it grew no metal, but nothing else either. For 7 precursors, its temperatures of decomposition were a mean 219 K from the published ones (42% of the absolute temperature; +162 K with its sign), or 120 K (23%; +40 K) if their carbon can become graphite, against 85 K for guessing their median. Many of the published ones are only upper bounds, and one is disputed. On the old cases, which are no test of the changes, it grew the metal in 19 of the 24 that did (RPBE in 4, and rev-vdW-DF2 in 2 if every adsorbate crowds every other), and wrongly in 3 of the 11 that didn't. It was off by 78 K (16%; +58 K) in 18 lowest reported temperatures of growth, against 47 K for guessing, and by 267 K (50%; +255 K) in 8 of decomposition, or 126 K (24%; +37 K) with graphite, against 86 K. Temperatures outside 50 to 650 °C count as those ends, and without graphite 9 of the 15 precursors didn't decompose below 650 °C. Most of the processes that grew the metal burn the ligands of Ru, Rh or Ir, and none confirms the model's growth from a chloride, or of a silicide or an aluminide. The model also missed our pass mark on published processes for Co, Cu, Ni, Pt, W and four nitrides, with no silicide or aluminide among them. They were listed beforehand, but the model was then changed after runs on closely related cycles, and a few weren't calculated. In rev-vdW-DF2 it grew the metal in 13 of 15 that did (7 if every adsorbate crowds every other, and 4 in RPBE), though two of those were only a Cu precursor's own decomposition. The count stayed at 13 until more of nitrogen's steps were added, which made it 14, but that came after these results had been seen, so the gain is no test. It grew the metal in just 2 of 12 more that had been set aside as poorer tests. It grew a conducting nitride in 2 of 10 that did, and only from 450 °C. Of 28 that gave an oxide, another nitride or nothing, it wrongly grew the conductor in 11 (4 with that crowding), and nothing in 14. With O₂ or O₃ as the only co-reactant, all 12 processes of Co, Cu, Ni and W really gave oxides, but it gave the metal in 7. It was off by a mean 122 K (23% of the absolute temperature; +89 K with its sign) in 11 lowest reported temperatures of growth, most of all on the nitrides, against 79 K for guessing their median. In 11 temperatures of decomposition, many only bounds and none on Cu or Ni, it was off by 264 K (51%; +264 K), or 135 K (26%; +84 K) with graphite, against 66 K. Those figures count as 650 °C the 2 that didn't grow below that, and the 7 that didn't decompose (1 with graphite)."], "members": [{"member": "Rh(100)", "note": "None up to 923 K in RPBE. With shared crowding, 748 K. The cycles already deposit from 698 K in r²SCAN+rVV10 (solid C) and 673 K in optB88-vdW (solid C), and only the favouring of that solid keeps this from counting. How much of it would form wasn't calculated. At 400 °C, in most or all of the last cycles, rev-vdW-DF2 favours solid C after Rh(EtCp)(chd), by 0.67 eV an atom. The model keeps such atoms on top, for another dose to remove, so a real film may be less pure, or that solid. The precursor's carbon has no sink in the model's main runs, so any that stays shuts the face, and limits the growth by assumption. A lack of deposition by the precursor alone, or a window's upper end, is therefore no sign that it's stable. In the other limit, if its carbon can also become graphite with no barrier, which may be too easy, the precursor alone first goes on depositing at 275 °C in rev-vdW-DF2. Only bare C atoms and chains become graphite, so any other fragments can jam the face, and delay that by over 100 K. At 400 °C in rev-vdW-DF2; 425 °C in optB88-vdW the cycles don't settle, but swing, and their mean is given. Such swings need the model's uniform layer, and may not be real.", "rev-vdW-DF2": 673.0, "r²SCAN+rVV10": 723.0, "optB88-vdW": 698.0}, {"member": "Rh(111)", "note": "None up to 923 K in RPBE. With shared crowding, 748 K. At 375 °C rev-vdW-DF2 favours solid C after Rh(EtCp)(chd), by 0.82 eV an atom. The model keeps such atoms on top, for another dose to remove, so a real film may be less pure, or that solid. The precursor's carbon has no sink in the model's main runs, so any that stays shuts the face, and limits the growth by assumption. A lack of deposition by the precursor alone, or a window's upper end, is therefore no sign that it's stable. In the other limit, if its carbon can also become graphite with no barrier, which may be too easy, the precursor alone first goes on depositing at 325 °C in rev-vdW-DF2. Only bare C atoms and chains become graphite, so any other fragments can jam the face, and delay that by over 100 K.", "rev-vdW-DF2": 623.0, "r²SCAN+rVV10": 648.0, "optB88-vdW": 598.0}, {"member": "Rh(211)", "note": "Perhaps lower in RPBE. With shared crowding, 698 K. The cycles already deposit from 598 K in rev-vdW-DF2 (solid C), 623 K in r²SCAN+rVV10 (solid C) and 573 K in optB88-vdW (solid C), and only the favouring of that solid keeps this from counting. How much of it would form wasn't calculated. At 375 °C rev-vdW-DF2 favours solid C after Rh(EtCp)(chd), by 0.70 eV an atom. The model keeps such atoms on top, for another dose to remove, so a real film may be less pure, or that solid. At 450 to 650 °C in RPBE the deposit rises in step with the precursor's dose, though the precursor alone deposits almost nothing. That run has only the shared steps, and may crowd the precursor's own O, N or Si differently, so either result may be false. In the model all sites are alike, and each fragment and top has the best place that was found, so on this face every site can act as the step's edge, and the terraces have no paths of their own. As the precursor lands, a ligand already lets go of much of its hold on the metal, so its binding includes that, and its first barriers aren't those of the whole molecule. Whether a search finds such a form is partly chance, and can make similar precursors' binding differ by over 2 eV. The precursor's carbon has no sink in the model's main runs, so any that stays shuts the face, and limits the growth by assumption. A lack of deposition by the precursor alone, or a window's upper end, is therefore no sign that it's stable. In the other limit, if its carbon can also become graphite with no barrier, which may be too easy, the precursor alone first goes on depositing at 275 °C in rev-vdW-DF2. Only bare C atoms and chains become graphite, so any other fragments can jam the face, and delay that by over 100 K. Growth counts as self-limited at 175 °C in RPBE, though it's unlimited at a lower temperature. Only thresholds tell the two apart, so it may still rise in step with the dose. ", "rev-vdW-DF2": 623.0, "r²SCAN+rVV10": 648.0, "optB88-vdW": 623.0, "RPBE": 323.0}], "agreement": {"margin": 25.0, "all methods but RPBE": {"on_each_member's_sign": {"agree": 3, "disagree": 0}, "on_each_pair's_order": {"agree": 2, "disagree": 0, "too_close_to_tell": 1}}, "all methods": {"on_each_member's_sign": {"agree": 3, "disagree": 0}, "on_each_pair's_order": {"agree": 2, "disagree": 0, "too_close_to_tell": 1}}, "r²SCAN+rVV10 against rev-vdW-DF2": {"on_each_member's_sign": {"agree": 3, "disagree": 0}, "on_each_pair's_order": {"agree": 2, "disagree": 0, "too_close_to_tell": 1}, "mean_difference": 33.3, "mean_absolute_difference_as_percent_of_the_mean_size": 5.2, "mean_absolute_difference_in_changes_between_members_as_percent_of_their_mean_size": 50.0}, "optB88-vdW against rev-vdW-DF2": {"on_each_member's_sign": {"agree": 3, "disagree": 0}, "on_each_pair's_order": {"agree": 2, "disagree": 0, "too_close_to_tell": 1}, "mean_difference": 0.0, "mean_absolute_difference_as_percent_of_the_mean_size": 2.6, "mean_absolute_difference_in_changes_between_members_as_percent_of_their_mean_size": 100.0}}}, {"quantity": "the lowest temperature at which one dose of the precursor by itself leaves a C atom a nm² in broken ligands, in K", "methods_and_checks": ["Our own mean-field simulations of thermal ALD on one face of the film, every 25 °C from 50 to 650 °C, with rate constants from plane-wave DFT: rev-vdW-DF2's structures and vibrations, and each functional's single points. Doses are 10 Pa of the precursor for 2 s and 100 Pa of each co-reactant for 10 s. optB88-vdW is close kin to rev-vdW-DF2, and RPBE has no dispersion, which can give a molecule a false barrier to landing. The model has only the film's own surface and buries free carbon only where a quantity says so, so it can miss the decomposition that ends a real window. It assumes that by-products never return, so that an uphill cycle can run, that a dose of Si or B limits itself, and that just one layer of a compound film can react in a cycle, and mixes freely. It also assumes that H and a co-reactant's own species don't crowd the precursor's, though in DFT's layers they do. Many windows rest on that, so a note gives rev-vdW-DF2's value with shared crowding where it differs. Each cycle has its own list of steps, whose choice can change a carbon-bearing precursor's growth hundreds of times, and decide whether there is any. A full layer can jam, since a step's products need their whole size in it, which can give a false lack of growth. Growth can be very sensitive to those sizes: making one residue 7% smaller cut one cycle's a hundredfold, and giving fragments that differ only in H their own sizes, in place of one, moved some onsets by over 200 K, in several functionals alike. Growth counts as the film's where it's near its composition, the precursor doesn't go on depositing with its residues, and no one foreign solid stays favoured, with over one atom a nm² of its foreign elements on the face, through all the doses (in unlimited growth, the precursor's) of the last cycle, or of most of the last ones where they swing. One usually is after some dose, so a real film may be impure. Growth doesn't count as self-limited where a longer dose of the precursor, or of a co-reactant with Al or Zn, was found to raise the deposit steeply, to several layers. All four functionals put every checked deposition from a halide, a carbonyl or RuO4 too far uphill, by about half of its enthalpy's mean size, so a lack of growth, or etching, may be false even where they agree. This model missed our pass mark against published processes (70% of each outcome right, and temperatures within 50 K, better than guessing their median and 75% in order). So did an earlier version, whose cases guided its changes. It ran at its own doses, on flat faces, and is fitted to no case, but wasn't built blind to any. Growth counted, self-limited or not, at any temperature that the paper tried, unless one foreign solid stayed favoured. The figures are rev-vdW-DF2's. Its new cases are too few for a pass. Of 6 processes that grew the metal, it grew it in 3, but all of those are just old cases with one more dose. In 6 that grew an oxide or a nitride, it grew no metal, but nothing else either. For 7 precursors, its temperatures of decomposition were a mean 219 K from the published ones (42% of the absolute temperature; +162 K with its sign), or 120 K (23%; +40 K) if their carbon can become graphite, against 85 K for guessing their median. Many of the published ones are only upper bounds, and one is disputed. On the old cases, which are no test of the changes, it grew the metal in 19 of the 24 that did (RPBE in 4, and rev-vdW-DF2 in 2 if every adsorbate crowds every other), and wrongly in 3 of the 11 that didn't. It was off by 78 K (16%; +58 K) in 18 lowest reported temperatures of growth, against 47 K for guessing, and by 267 K (50%; +255 K) in 8 of decomposition, or 126 K (24%; +37 K) with graphite, against 86 K. Temperatures outside 50 to 650 °C count as those ends, and without graphite 9 of the 15 precursors didn't decompose below 650 °C. Most of the processes that grew the metal burn the ligands of Ru, Rh or Ir, and none confirms the model's growth from a chloride, or of a silicide or an aluminide. The model also missed our pass mark on published processes for Co, Cu, Ni, Pt, W and four nitrides, with no silicide or aluminide among them. They were listed beforehand, but the model was then changed after runs on closely related cycles, and a few weren't calculated. In rev-vdW-DF2 it grew the metal in 13 of 15 that did (7 if every adsorbate crowds every other, and 4 in RPBE), though two of those were only a Cu precursor's own decomposition. The count stayed at 13 until more of nitrogen's steps were added, which made it 14, but that came after these results had been seen, so the gain is no test. It grew the metal in just 2 of 12 more that had been set aside as poorer tests. It grew a conducting nitride in 2 of 10 that did, and only from 450 °C. Of 28 that gave an oxide, another nitride or nothing, it wrongly grew the conductor in 11 (4 with that crowding), and nothing in 14. With O₂ or O₃ as the only co-reactant, all 12 processes of Co, Cu, Ni and W really gave oxides, but it gave the metal in 7. It was off by a mean 122 K (23% of the absolute temperature; +89 K with its sign) in 11 lowest reported temperatures of growth, most of all on the nitrides, against 79 K for guessing their median. In 11 temperatures of decomposition, many only bounds and none on Cu or Ni, it was off by 264 K (51%; +264 K), or 135 K (26%; +84 K) with graphite, against 66 K. Those figures count as 650 °C the 2 that didn't grow below that, and the 7 that didn't decompose (1 with graphite)."], "members": [{"member": "Rh(100)", "note": "None up to 923 K in RPBE. Perhaps lower in rev-vdW-DF2, r²SCAN+rVV10 and optB88-vdW. The precursor's carbon has no sink in the model's main runs, so any that stays shuts the face, and limits the growth by assumption. A lack of deposition by the precursor alone, or a window's upper end, is therefore no sign that it's stable. In the other limit, if its carbon can also become graphite with no barrier, which may be too easy, the precursor alone first goes on depositing at 275 °C in rev-vdW-DF2. Only bare C atoms and chains become graphite, so any other fragments can jam the face, and delay that by over 100 K.", "rev-vdW-DF2": 323.0, "r²SCAN+rVV10": 323.0, "optB88-vdW": 323.0}, {"member": "Rh(111)", "note": "None up to 923 K in RPBE. Perhaps lower in rev-vdW-DF2, r²SCAN+rVV10 and optB88-vdW. The precursor's carbon has no sink in the model's main runs, so any that stays shuts the face, and limits the growth by assumption. A lack of deposition by the precursor alone, or a window's upper end, is therefore no sign that it's stable. In the other limit, if its carbon can also become graphite with no barrier, which may be too easy, the precursor alone first goes on depositing at 325 °C in rev-vdW-DF2. Only bare C atoms and chains become graphite, so any other fragments can jam the face, and delay that by over 100 K.", "rev-vdW-DF2": 323.0, "r²SCAN+rVV10": 323.0, "optB88-vdW": 323.0}, {"member": "Rh(211)", "note": "Perhaps lower in rev-vdW-DF2, r²SCAN+rVV10, optB88-vdW and RPBE. At 450 to 650 °C in RPBE the deposit rises in step with the precursor's dose, though the precursor alone deposits almost nothing. That run has only the shared steps, and may crowd the precursor's own O, N or Si differently, so either result may be false. In the model all sites are alike, and each fragment and top has the best place that was found, so on this face every site can act as the step's edge, and the terraces have no paths of their own. As the precursor lands, a ligand already lets go of much of its hold on the metal, so its binding includes that, and its first barriers aren't those of the whole molecule. Whether a search finds such a form is partly chance, and can make similar precursors' binding differ by over 2 eV. The precursor's carbon has no sink in the model's main runs, so any that stays shuts the face, and limits the growth by assumption. A lack of deposition by the precursor alone, or a window's upper end, is therefore no sign that it's stable. In the other limit, if its carbon can also become graphite with no barrier, which may be too easy, the precursor alone first goes on depositing at 275 °C in rev-vdW-DF2. Only bare C atoms and chains become graphite, so any other fragments can jam the face, and delay that by over 100 K.", "rev-vdW-DF2": 323.0, "r²SCAN+rVV10": 323.0, "optB88-vdW": 323.0, "RPBE": 323.0}], "agreement": {"margin": 25.0, "all methods but RPBE": {"on_each_member's_sign": {"agree": 3, "disagree": 0}, "on_each_pair's_order": {"agree": 0, "disagree": 0, "too_close_to_tell": 3}}, "all methods": {"on_each_member's_sign": {"agree": 3, "disagree": 0}, "on_each_pair's_order": {"agree": 0, "disagree": 0, "too_close_to_tell": 3}}, "r²SCAN+rVV10 against rev-vdW-DF2": {"on_each_member's_sign": {"agree": 3, "disagree": 0}, "on_each_pair's_order": {"agree": 0, "disagree": 0, "too_close_to_tell": 3}, "mean_difference": 0.0, "mean_absolute_difference_as_percent_of_the_mean_size": 0.0, "mean_absolute_difference_in_changes_between_members_as_percent_of_their_mean_size": null}, "optB88-vdW against rev-vdW-DF2": {"on_each_member's_sign": {"agree": 3, "disagree": 0}, "on_each_pair's_order": {"agree": 0, "disagree": 0, "too_close_to_tell": 3}, "mean_difference": 0.0, "mean_absolute_difference_as_percent_of_the_mean_size": 0.0, "mean_absolute_difference_in_changes_between_members_as_percent_of_their_mean_size": null}}}, {"quantity": "the lowest temperature at which the precursor by itself goes on depositing if its carbon can also become graphite with no barrier, in K", "methods_and_checks": ["Our own mean-field simulations of thermal ALD on one face of the film, every 25 °C from 50 to 650 °C, with rate constants from plane-wave DFT: rev-vdW-DF2's structures and vibrations, and each functional's single points. Doses are 10 Pa of the precursor for 2 s and 100 Pa of each co-reactant for 10 s. optB88-vdW is close kin to rev-vdW-DF2, and RPBE has no dispersion, which can give a molecule a false barrier to landing. The model has only the film's own surface and buries free carbon only where a quantity says so, so it can miss the decomposition that ends a real window. It assumes that by-products never return, so that an uphill cycle can run, that a dose of Si or B limits itself, and that just one layer of a compound film can react in a cycle, and mixes freely. It also assumes that H and a co-reactant's own species don't crowd the precursor's, though in DFT's layers they do. Many windows rest on that, so a note gives rev-vdW-DF2's value with shared crowding where it differs. Each cycle has its own list of steps, whose choice can change a carbon-bearing precursor's growth hundreds of times, and decide whether there is any. A full layer can jam, since a step's products need their whole size in it, which can give a false lack of growth. Growth can be very sensitive to those sizes: making one residue 7% smaller cut one cycle's a hundredfold, and giving fragments that differ only in H their own sizes, in place of one, moved some onsets by over 200 K, in several functionals alike. Growth counts as the film's where it's near its composition, the precursor doesn't go on depositing with its residues, and no one foreign solid stays favoured, with over one atom a nm² of its foreign elements on the face, through all the doses (in unlimited growth, the precursor's) of the last cycle, or of most of the last ones where they swing. One usually is after some dose, so a real film may be impure. Growth doesn't count as self-limited where a longer dose of the precursor, or of a co-reactant with Al or Zn, was found to raise the deposit steeply, to several layers. All four functionals put every checked deposition from a halide, a carbonyl or RuO4 too far uphill, by about half of its enthalpy's mean size, so a lack of growth, or etching, may be false even where they agree. This model missed our pass mark against published processes (70% of each outcome right, and temperatures within 50 K, better than guessing their median and 75% in order). So did an earlier version, whose cases guided its changes. It ran at its own doses, on flat faces, and is fitted to no case, but wasn't built blind to any. Growth counted, self-limited or not, at any temperature that the paper tried, unless one foreign solid stayed favoured. The figures are rev-vdW-DF2's. Its new cases are too few for a pass. Of 6 processes that grew the metal, it grew it in 3, but all of those are just old cases with one more dose. In 6 that grew an oxide or a nitride, it grew no metal, but nothing else either. For 7 precursors, its temperatures of decomposition were a mean 219 K from the published ones (42% of the absolute temperature; +162 K with its sign), or 120 K (23%; +40 K) if their carbon can become graphite, against 85 K for guessing their median. Many of the published ones are only upper bounds, and one is disputed. On the old cases, which are no test of the changes, it grew the metal in 19 of the 24 that did (RPBE in 4, and rev-vdW-DF2 in 2 if every adsorbate crowds every other), and wrongly in 3 of the 11 that didn't. It was off by 78 K (16%; +58 K) in 18 lowest reported temperatures of growth, against 47 K for guessing, and by 267 K (50%; +255 K) in 8 of decomposition, or 126 K (24%; +37 K) with graphite, against 86 K. Temperatures outside 50 to 650 °C count as those ends, and without graphite 9 of the 15 precursors didn't decompose below 650 °C. Most of the processes that grew the metal burn the ligands of Ru, Rh or Ir, and none confirms the model's growth from a chloride, or of a silicide or an aluminide. The model also missed our pass mark on published processes for Co, Cu, Ni, Pt, W and four nitrides, with no silicide or aluminide among them. They were listed beforehand, but the model was then changed after runs on closely related cycles, and a few weren't calculated. In rev-vdW-DF2 it grew the metal in 13 of 15 that did (7 if every adsorbate crowds every other, and 4 in RPBE), though two of those were only a Cu precursor's own decomposition. The count stayed at 13 until more of nitrogen's steps were added, which made it 14, but that came after these results had been seen, so the gain is no test. It grew the metal in just 2 of 12 more that had been set aside as poorer tests. It grew a conducting nitride in 2 of 10 that did, and only from 450 °C. Of 28 that gave an oxide, another nitride or nothing, it wrongly grew the conductor in 11 (4 with that crowding), and nothing in 14. With O₂ or O₃ as the only co-reactant, all 12 processes of Co, Cu, Ni and W really gave oxides, but it gave the metal in 7. It was off by a mean 122 K (23% of the absolute temperature; +89 K with its sign) in 11 lowest reported temperatures of growth, most of all on the nitrides, against 79 K for guessing their median. In 11 temperatures of decomposition, many only bounds and none on Cu or Ni, it was off by 264 K (51%; +264 K), or 135 K (26%; +84 K) with graphite, against 66 K. Those figures count as 650 °C the 2 that didn't grow below that, and the 7 that didn't decompose (1 with graphite)."], "members": [{"member": "Rh(100)", "note": "No temperature can be given in RPBE. With shared crowding, 573 K. The precursor's carbon has no sink in the model's main runs, so any that stays shuts the face, and limits the growth by assumption. A lack of deposition by the precursor alone, or a window's upper end, is therefore no sign that it's stable. In the other limit, if its carbon can also become graphite with no barrier, which may be too easy, the precursor alone first goes on depositing at 275 °C in rev-vdW-DF2. Only bare C atoms and chains become graphite, so any other fragments can jam the face, and delay that by over 100 K.", "rev-vdW-DF2": 548.0, "r²SCAN+rVV10": 598.0, "optB88-vdW": 548.0}, {"member": "Rh(111)", "note": "No temperature can be given in RPBE. The precursor's carbon has no sink in the model's main runs, so any that stays shuts the face, and limits the growth by assumption. A lack of deposition by the precursor alone, or a window's upper end, is therefore no sign that it's stable. In the other limit, if its carbon can also become graphite with no barrier, which may be too easy, the precursor alone first goes on depositing at 325 °C in rev-vdW-DF2. Only bare C atoms and chains become graphite, so any other fragments can jam the face, and delay that by over 100 K.", "rev-vdW-DF2": 598.0, "r²SCAN+rVV10": 623.0, "optB88-vdW": 598.0}, {"member": "Rh(211)", "note": "Perhaps lower in RPBE. At 450 to 650 °C in RPBE the deposit rises in step with the precursor's dose, though the precursor alone deposits almost nothing. That run has only the shared steps, and may crowd the precursor's own O, N or Si differently, so either result may be false. In the model all sites are alike, and each fragment and top has the best place that was found, so on this face every site can act as the step's edge, and the terraces have no paths of their own. As the precursor lands, a ligand already lets go of much of its hold on the metal, so its binding includes that, and its first barriers aren't those of the whole molecule. Whether a search finds such a form is partly chance, and can make similar precursors' binding differ by over 2 eV. The precursor's carbon has no sink in the model's main runs, so any that stays shuts the face, and limits the growth by assumption. A lack of deposition by the precursor alone, or a window's upper end, is therefore no sign that it's stable. In the other limit, if its carbon can also become graphite with no barrier, which may be too easy, the precursor alone first goes on depositing at 275 °C in rev-vdW-DF2. Only bare C atoms and chains become graphite, so any other fragments can jam the face, and delay that by over 100 K.", "rev-vdW-DF2": 548.0, "r²SCAN+rVV10": 573.0, "optB88-vdW": 548.0, "RPBE": 323.0}], "agreement": {"margin": 25.0, "all methods but RPBE": {"on_each_member's_sign": {"agree": 3, "disagree": 0}, "on_each_pair's_order": {"agree": 1, "disagree": 0, "too_close_to_tell": 2}}, "all methods": {"on_each_member's_sign": {"agree": 3, "disagree": 0}, "on_each_pair's_order": {"agree": 1, "disagree": 0, "too_close_to_tell": 2}}, "r²SCAN+rVV10 against rev-vdW-DF2": {"on_each_member's_sign": {"agree": 3, "disagree": 0}, "on_each_pair's_order": {"agree": 1, "disagree": 0, "too_close_to_tell": 2}, "mean_difference": 33.3, "mean_absolute_difference_as_percent_of_the_mean_size": 5.9, "mean_absolute_difference_in_changes_between_members_as_percent_of_their_mean_size": 50.0}, "optB88-vdW against rev-vdW-DF2": {"on_each_member's_sign": {"agree": 3, "disagree": 0}, "on_each_pair's_order": {"agree": 2, "disagree": 0, "too_close_to_tell": 1}, "mean_difference": 0.0, "mean_absolute_difference_as_percent_of_the_mean_size": 0.0, "mean_absolute_difference_in_changes_between_members_as_percent_of_their_mean_size": 0.0}}}, {"quantity": "the width of the film's window of self-limited growth up to 400 °C, in K (25 for each temperature in it)", "methods_and_checks": ["Our own mean-field simulations of thermal ALD on one face of the film, every 25 °C from 50 to 650 °C, with rate constants from plane-wave DFT: rev-vdW-DF2's structures and vibrations, and each functional's single points. Doses are 10 Pa of the precursor for 2 s and 100 Pa of each co-reactant for 10 s. optB88-vdW is close kin to rev-vdW-DF2, and RPBE has no dispersion, which can give a molecule a false barrier to landing. The model has only the film's own surface and buries free carbon only where a quantity says so, so it can miss the decomposition that ends a real window. It assumes that by-products never return, so that an uphill cycle can run, that a dose of Si or B limits itself, and that just one layer of a compound film can react in a cycle, and mixes freely. It also assumes that H and a co-reactant's own species don't crowd the precursor's, though in DFT's layers they do. Many windows rest on that, so a note gives rev-vdW-DF2's value with shared crowding where it differs. Each cycle has its own list of steps, whose choice can change a carbon-bearing precursor's growth hundreds of times, and decide whether there is any. A full layer can jam, since a step's products need their whole size in it, which can give a false lack of growth. Growth can be very sensitive to those sizes: making one residue 7% smaller cut one cycle's a hundredfold, and giving fragments that differ only in H their own sizes, in place of one, moved some onsets by over 200 K, in several functionals alike. Growth counts as the film's where it's near its composition, the precursor doesn't go on depositing with its residues, and no one foreign solid stays favoured, with over one atom a nm² of its foreign elements on the face, through all the doses (in unlimited growth, the precursor's) of the last cycle, or of most of the last ones where they swing. One usually is after some dose, so a real film may be impure. Growth doesn't count as self-limited where a longer dose of the precursor, or of a co-reactant with Al or Zn, was found to raise the deposit steeply, to several layers. All four functionals put every checked deposition from a halide, a carbonyl or RuO4 too far uphill, by about half of its enthalpy's mean size, so a lack of growth, or etching, may be false even where they agree. This model missed our pass mark against published processes (70% of each outcome right, and temperatures within 50 K, better than guessing their median and 75% in order). So did an earlier version, whose cases guided its changes. It ran at its own doses, on flat faces, and is fitted to no case, but wasn't built blind to any. Growth counted, self-limited or not, at any temperature that the paper tried, unless one foreign solid stayed favoured. The figures are rev-vdW-DF2's. Its new cases are too few for a pass. Of 6 processes that grew the metal, it grew it in 3, but all of those are just old cases with one more dose. In 6 that grew an oxide or a nitride, it grew no metal, but nothing else either. For 7 precursors, its temperatures of decomposition were a mean 219 K from the published ones (42% of the absolute temperature; +162 K with its sign), or 120 K (23%; +40 K) if their carbon can become graphite, against 85 K for guessing their median. Many of the published ones are only upper bounds, and one is disputed. On the old cases, which are no test of the changes, it grew the metal in 19 of the 24 that did (RPBE in 4, and rev-vdW-DF2 in 2 if every adsorbate crowds every other), and wrongly in 3 of the 11 that didn't. It was off by 78 K (16%; +58 K) in 18 lowest reported temperatures of growth, against 47 K for guessing, and by 267 K (50%; +255 K) in 8 of decomposition, or 126 K (24%; +37 K) with graphite, against 86 K. Temperatures outside 50 to 650 °C count as those ends, and without graphite 9 of the 15 precursors didn't decompose below 650 °C. Most of the processes that grew the metal burn the ligands of Ru, Rh or Ir, and none confirms the model's growth from a chloride, or of a silicide or an aluminide. The model also missed our pass mark on published processes for Co, Cu, Ni, Pt, W and four nitrides, with no silicide or aluminide among them. They were listed beforehand, but the model was then changed after runs on closely related cycles, and a few weren't calculated. In rev-vdW-DF2 it grew the metal in 13 of 15 that did (7 if every adsorbate crowds every other, and 4 in RPBE), though two of those were only a Cu precursor's own decomposition. The count stayed at 13 until more of nitrogen's steps were added, which made it 14, but that came after these results had been seen, so the gain is no test. It grew the metal in just 2 of 12 more that had been set aside as poorer tests. It grew a conducting nitride in 2 of 10 that did, and only from 450 °C. Of 28 that gave an oxide, another nitride or nothing, it wrongly grew the conductor in 11 (4 with that crowding), and nothing in 14. With O₂ or O₃ as the only co-reactant, all 12 processes of Co, Cu, Ni and W really gave oxides, but it gave the metal in 7. It was off by a mean 122 K (23% of the absolute temperature; +89 K with its sign) in 11 lowest reported temperatures of growth, most of all on the nitrides, against 79 K for guessing their median. In 11 temperatures of decomposition, many only bounds and none on Cu or Ni, it was off by 264 K (51%; +264 K), or 135 K (26%; +84 K) with graphite, against 66 K. Those figures count as 650 °C the 2 that didn't grow below that, and the 7 that didn't decompose (1 with graphite)."], "members": [{"member": "Rh(100)", "note": "With shared crowding, 0 K. The precursor's own deposition leaves 0 K of rev-vdW-DF2's window if its carbon can also become graphite with no barrier. At 400 °C, in most or all of the last cycles, rev-vdW-DF2 favours solid C after Rh(EtCp)(chd), by 0.67 eV an atom. The model keeps such atoms on top, for another dose to remove, so a real film may be less pure, or that solid. The precursor's carbon has no sink in the model's main runs, so any that stays shuts the face, and limits the growth by assumption. A lack of deposition by the precursor alone, or a window's upper end, is therefore no sign that it's stable. In the other limit, if its carbon can also become graphite with no barrier, which may be too easy, the precursor alone first goes on depositing at 275 °C in rev-vdW-DF2. Only bare C atoms and chains become graphite, so any other fragments can jam the face, and delay that by over 100 K. At 400 °C in rev-vdW-DF2; 425 °C in optB88-vdW the cycles don't settle, but swing, and their mean is given. Such swings need the model's uniform layer, and may not be real.", "rev-vdW-DF2": 25.0, "r²SCAN+rVV10": 0.0, "optB88-vdW": 0.0, "RPBE": 0.0}, {"member": "Rh(111)", "note": "With shared crowding, 0 K. The precursor's own deposition leaves 0 K of rev-vdW-DF2's window if its carbon can also become graphite with no barrier. At 375 °C rev-vdW-DF2 favours solid C after Rh(EtCp)(chd), by 0.82 eV an atom. The model keeps such atoms on top, for another dose to remove, so a real film may be less pure, or that solid. The precursor's carbon has no sink in the model's main runs, so any that stays shuts the face, and limits the growth by assumption. A lack of deposition by the precursor alone, or a window's upper end, is therefore no sign that it's stable. In the other limit, if its carbon can also become graphite with no barrier, which may be too easy, the precursor alone first goes on depositing at 325 °C in rev-vdW-DF2. Only bare C atoms and chains become graphite, so any other fragments can jam the face, and delay that by over 100 K.", "rev-vdW-DF2": 75.0, "r²SCAN+rVV10": 50.0, "optB88-vdW": 100.0, "RPBE": 0.0}, {"member": "Rh(211)", "note": "With shared crowding, 0 K. The precursor's own deposition leaves 0 K of rev-vdW-DF2's window if its carbon can also become graphite with no barrier. At 375 °C rev-vdW-DF2 favours solid C after Rh(EtCp)(chd), by 0.70 eV an atom. The model keeps such atoms on top, for another dose to remove, so a real film may be less pure, or that solid. At 450 to 650 °C in RPBE the deposit rises in step with the precursor's dose, though the precursor alone deposits almost nothing. That run has only the shared steps, and may crowd the precursor's own O, N or Si differently, so either result may be false. In the model all sites are alike, and each fragment and top has the best place that was found, so on this face every site can act as the step's edge, and the terraces have no paths of their own. As the precursor lands, a ligand already lets go of much of its hold on the metal, so its binding includes that, and its first barriers aren't those of the whole molecule. Whether a search finds such a form is partly chance, and can make similar precursors' binding differ by over 2 eV. The precursor's carbon has no sink in the model's main runs, so any that stays shuts the face, and limits the growth by assumption. A lack of deposition by the precursor alone, or a window's upper end, is therefore no sign that it's stable. In the other limit, if its carbon can also become graphite with no barrier, which may be too easy, the precursor alone first goes on depositing at 275 °C in rev-vdW-DF2. Only bare C atoms and chains become graphite, so any other fragments can jam the face, and delay that by over 100 K. Growth counts as self-limited at 175 °C in RPBE, though it's unlimited at a lower temperature. Only thresholds tell the two apart, so it may still rise in step with the dose. ", "rev-vdW-DF2": 75.0, "r²SCAN+rVV10": 50.0, "optB88-vdW": 75.0, "RPBE": 0.0}], "agreement": {"margin": 25.0, "all methods but RPBE": {"on_each_member's_sign": {"agree": 2, "disagree": 0, "too_close_to_tell": 1}, "on_each_pair's_order": {"agree": 2, "disagree": 0, "too_close_to_tell": 1}}, "all methods": {"on_each_member's_sign": {"agree": 0, "disagree": 0, "too_close_to_tell": 3}, "on_each_pair's_order": {"agree": 0, "disagree": 0, "too_close_to_tell": 3}}, "r²SCAN+rVV10 against rev-vdW-DF2": {"on_each_member's_sign": {"agree": 2, "disagree": 0, "too_close_to_tell": 1}, "on_each_pair's_order": {"agree": 2, "disagree": 0, "too_close_to_tell": 1}, "mean_difference": -25.0, "mean_absolute_difference_as_percent_of_the_mean_size": 42.9, "mean_absolute_difference_in_changes_between_members_as_percent_of_their_mean_size": 0.0}, "optB88-vdW against rev-vdW-DF2": {"on_each_member's_sign": {"agree": 2, "disagree": 0, "too_close_to_tell": 1}, "on_each_pair's_order": {"agree": 2, "disagree": 0, "too_close_to_tell": 1}, "mean_difference": 0.0, "mean_absolute_difference_as_percent_of_the_mean_size": 28.6, "mean_absolute_difference_in_changes_between_members_as_percent_of_their_mean_size": 100.0}, "RPBE against rev-vdW-DF2": {"on_each_member's_sign": {"agree": 0, "disagree": 0, "too_close_to_tell": 3}, "on_each_pair's_order": {"agree": 0, "disagree": 0, "too_close_to_tell": 3}, "mean_difference": -58.3, "mean_absolute_difference_as_percent_of_the_mean_size": 100.0, "mean_absolute_difference_in_changes_between_members_as_percent_of_their_mean_size": 100.0}}}]}